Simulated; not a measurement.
{"formula": "Na8HfSb4", "space_group": "Fd-3m", "property": "phonon spectrum", "method": {"name": "harmonic phonons by finite displacements in r²SCAN+rVV10", "program": "The DFT code for the forces and phonopy 4.13 for the interpolation, with our own scripts for the force constants and sums", "known_error": "In our tests of r²SCAN on insulators without moments, the highest optical frequency at Γ, without any longitudinal shift, was typically 1.3% from the measured one (91 crystals) and the entropy at 298 K 1.2% (62), with nine in ten within about 6 and 4%, but one soft polar mode was 30% too low."}, "notes": ["The force constants are from frozen waves at 2 distinct wavevectors, on a superlattice that is at least 14 Å across.", "The LO–TO splitting is from Born charges and ε∞ found by perturbation theory with r²SCAN.", "The optical frequencies at Γ are without the shift of the longitudinal modes.", "The sums over the modes are given whether or not the crystal survives to each temperature, and leave out anharmonicity and thermal expansion.", "An instability between the calculated wavevectors could be missed, as could a weak one to a uniform strain.", "The Debye temperature is that of a Debye spectrum with the same mean frequency, and can lie far from the usual one, which rests on the sound waves.", "The dispersion's lines are in the reciprocal axes of the conventional cell, and run from Γ up to the wave that doubles the primitive cell. A point with * is interpolated, which is least sure for the lowest branches, and can make a real mode imaginary. At ζ = 0 the longitudinal modes have their shift for that direction.", "The values leave out spin–orbit coupling.", "The remaining notes are on the crystal's structure and ground state.", "The gap in r²SCAN+rVV10 is typically 20 to 30% too narrow, by our tests.", "With spin–orbit coupling a gap in r²SCAN+rVV10 is usually too narrow, so it needn't be nearer the real one than the gap without."], "caution": "The crystal's structure or ground state is in some doubt; see the notes after the results.", "values": {"has_imaginary_modes": false, "highest_frequency_cm-1": 216, "optical_frequencies_at_gamma_cm-1": [55, 55, 55, 60, 60, 60, 64, 64, 67, 67, 67, 68, 68, 68, 79, 79, 88, 88, 88, 89, 89, 89, 95, 95, 96, 96, 96, 102, 102, 102, 108, 108, 108, 116, 116, 116, 124, 124, 124, 124, 124, 125, 127, 127, 127, 132, 132, 132, 132, 143, 143, 157, 157, 168, 168, 168, 170, 170, 170, 183, 183, 183, 186, 186, 186, 188, 188, 188, 190, 190, 190, 208, 214, 214, 214], "highest_longitudinal_frequency_at_gamma_cm-1": 216, "frequencies_at_zone_boundary_cm-1": {"X": [34, 34, 51, 51, 55, 55, 56, 56, 57, 57, 74, 74, 76, 76, 76, 76, 80, 80, 81, 81, 85, 85, 86, 86, 91, 91, 95, 95, 97, 97, 98, 98, 98, 98, 111, 111, 114, 114, 114, 114, 121, 121, 126, 126, 129, 129, 131, 131, 132, 132, 136, 136, 140, 140, 147, 147, 165, 165, 168, 168, 177, 177, 180, 180, 181, 181, 181, 181, 192, 192, 195, 195, 197, 197, 212, 212, 212, 212]}, "dispersion_cm-1": {"(ζ, 0, 0)": {"ζ = 0": [0, 0, 0, 55, 55, 55, 60, 60, 60, 64, 64, 67, 67, 67, 68, 68, 71, 79, 79, 88, 88, 88, 89, 89, 89, 95, 95, 96, 96, 96, 102, 102, 102, 108, 108, 115, 116, 116, 116, 123, 123, 123, 124, 124, 125, 127, 127, 127, 132, 132, 132, 133, 143, 143, 157, 157, 168, 168, 170, 170, 170, 182, 183, 183, 183, 186, 186, 186, 188, 188, 190, 190, 190, 199, 208, 214, 214, 216], "ζ = 1/2*": [22, 22, 33, 52, 55, 55, 58, 60, 60, 62, 68, 68, 68, 72, 73, 73, 73, 81, 83, 84, 84, 90, 91, 91, 91, 93, 93, 93, 94, 99, 100, 100, 102, 102, 105, 113, 116, 117, 117, 118, 121, 121, 122, 124, 126, 126, 132, 132, 132, 133, 133, 137, 138, 142, 151, 153, 167, 167, 170, 170, 174, 179, 179, 181, 181, 183, 183, 188, 190, 191, 191, 194, 194, 198, 209, 213, 213, 215], "ζ = 1": [34, 34, 51, 51, 55, 55, 56, 56, 57, 57, 74, 74, 76, 76, 76, 76, 80, 80, 81, 81, 85, 85, 86, 86, 91, 91, 95, 95, 97, 97, 98, 98, 98, 98, 111, 111, 114, 114, 114, 114, 121, 121, 126, 126, 129, 129, 131, 131, 132, 132, 136, 136, 140, 140, 147, 147, 165, 165, 168, 168, 177, 177, 180, 180, 181, 181, 181, 181, 192, 192, 195, 195, 197, 197, 212, 212, 212, 212]}, "(ζ, ζ, 0)": {"ζ = 0": [0, 0, 0, 55, 55, 55, 60, 60, 60, 64, 64, 67, 67, 67, 68, 68, 71, 79, 79, 88, 88, 88, 89, 89, 89, 95, 95, 96, 96, 96, 102, 102, 102, 108, 108, 115, 116, 116, 116, 123, 123, 123, 124, 124, 125, 127, 127, 127, 132, 132, 132, 133, 143, 143, 157, 157, 168, 168, 170, 170, 170, 182, 183, 183, 183, 186, 186, 186, 188, 188, 190, 190, 190, 199, 208, 214, 214, 216], "ζ = 1/2*": [21, 33, 42, 48, 53, 56, 61, 61, 62, 65, 65, 67, 70, 72, 73, 74, 80, 81, 84, 85, 85, 86, 88, 89, 91, 91, 93, 93, 95, 98, 100, 100, 103, 103, 106, 106, 114, 114, 119, 120, 120, 121, 123, 125, 125, 127, 130, 131, 133, 134, 136, 139, 139, 140, 148, 151, 167, 168, 169, 172, 172, 172, 177, 182, 183, 184, 184, 188, 189, 191, 193, 194, 195, 196, 211, 213, 214, 214], "ζ = 1": [34, 34, 51, 51, 55, 55, 56, 56, 57, 57, 74, 74, 76, 76, 76, 76, 80, 80, 81, 81, 85, 85, 86, 86, 91, 91, 95, 95, 97, 97, 98, 98, 98, 98, 111, 111, 114, 114, 114, 114, 121, 121, 126, 126, 129, 129, 131, 131, 132, 132, 136, 136, 140, 140, 147, 147, 165, 165, 168, 168, 177, 177, 180, 180, 181, 181, 181, 181, 192, 192, 195, 195, 197, 197, 212, 212, 212, 212]}, "(ζ, ζ, ζ)": {"ζ = 0": [0, 0, 0, 55, 55, 55, 60, 60, 60, 64, 64, 67, 67, 67, 68, 68, 71, 79, 79, 88, 88, 88, 89, 89, 89, 95, 95, 96, 96, 96, 102, 102, 102, 108, 108, 115, 116, 116, 116, 123, 123, 123, 124, 124, 125, 127, 127, 127, 132, 132, 132, 133, 143, 143, 157, 157, 168, 168, 170, 170, 170, 182, 183, 183, 183, 186, 186, 186, 188, 188, 190, 190, 190, 199, 208, 214, 214, 216], "ζ = 1/4*": [15, 15, 33, 52, 52, 57, 61, 61, 61, 64, 64, 66, 69, 69, 71, 71, 75, 81, 81, 87, 87, 88, 88, 91, 91, 93, 94, 94, 95, 95, 102, 102, 103, 105, 105, 111, 116, 116, 118, 119, 119, 122, 122, 124, 124, 127, 132, 132, 133, 133, 133, 137, 141, 141, 153, 154, 167, 167, 170, 171, 171, 174, 181, 181, 184, 184, 188, 189, 189, 191, 191, 191, 191, 197, 209, 214, 214, 216], "ζ = 1/2*": [24, 24, 46, 46, 52, 61, 62, 62, 64, 64, 65, 65, 70, 70, 72, 72, 81, 85, 85, 85, 86, 86, 87, 88, 91, 91, 91, 91, 98, 98, 102, 102, 103, 103, 104, 108, 111, 111, 118, 121, 121, 121, 123, 123, 126, 126, 130, 130, 135, 135, 136, 139, 140, 140, 150, 151, 167, 167, 170, 171, 173, 173, 179, 179, 182, 182, 190, 190, 190, 191, 192, 192, 193, 194, 212, 213, 213, 214]}}, "density_of_states": {"bin_width_cm-1": 20, "percent_of_modes": [0, 2, 6, 12, 18, 12, 16, 4, 9, 14, 5]}, "mean_frequency_cm-1": 122, "mean_frequency_by_element_cm-1": {"Na": 134, "Hf": 123, "Sb": 96}, "debye_temperature_of_the_mean_frequency_K": 234, "widest_gap_cm-1": 9, "branch_groups": [{"branches": 56, "range_cm-1": [0, 157], "kinetic_energy_percent": {"Na": 58, "Sb": 36}}, {"branches": 18, "range_cm-1": [165, 199], "kinetic_energy_percent": {"Na": 70, "Sb": 19, "Hf": 11}}, {"branches": 4, "range_cm-1": [208, 216], "kinetic_energy_percent": {"Na": 74, "Hf": 19}}], "zero_point_energy_meV_per_atom": 22.6, "vibrational_free_energy_meV_per_atom": {"50 K": 22, "100 K": 16, "200 K": -10, "298 K": -47, "600 K": -205, "1000 K": -475}, "vibrational_entropy_J_per_K_mol_atoms": {"50 K": 6.1, "100 K": 16.7, "200 K": 31.6, "298 K": 41.1, "600 K": 58.2, "1000 K": 70.9}, "isochoric_heat_capacity_J_per_K_mol_atoms": {"50 K": 10.9, "100 K": 19.1, "200 K": 23.2, "298 K": 24.1, "600 K": 24.7, "1000 K": 24.9}, "isochoric_specific_heat_at_298_K_J_per_g_K": 0.369, "mean_on_site_force_constant_N_per_m": {"Na": 27, "Hf": 204, "Sb": 82}, "rms_displacement_along_one_axis_at_298_K_Å": {"Na": 0.172, "Hf": 0.107, "Sb": 0.124}, "rms_displacement_along_one_axis_at_0_K_Å": {"Na": 0.079, "Hf": 0.034, "Sb": 0.043}}, "structure": {"origin_choice": 2, "cell": {"a": 14.67}, "sites": [["Na", "16c", 0, 0, 0], ["Na", "48f", 0.4012, 0.125, 0.125], ["Hf", "8a", 0.125, 0.125, 0.125], ["Sb", "32e", 0.2345, 0.2345, 0.2345]], "relaxed_in": "r²SCAN+rVV10", "starting_structure": "a guess, made by putting other elements into another crystal's structure, and relaxing or resizing it with learned potentials"}, "ground_state": {"method": "r²SCAN+rVV10", "program": "dft", "energy_above_hull_meV_per_atom": 0, "magnetic_order": "none"}, "notes_on_the_results": {"notes": ["The zone's boundary is listed only where a wave doubles the cell. The softest mode there has 57% of its kinetic energy on Sb, 28% on Hf and 15% on Na, and moves the atoms mostly across the wavevector. Hf moves furthest.", "The remaining notes are on the crystal's structure and ground state.", "The ground state's band edges weren't searched for again with spin–orbit coupling, so its gap with that may be too wide."]}, "run_times": {"this_property": ["r²SCAN+rVV10 single point, 13 runs: from 23 s (26 atoms, 4×4×4 k-mesh) to 2.7 min (52 atoms, 32 k-points) on 16 vCPUs, summing to 18 min.", "r²SCAN DFPT permittivity and Born charges with their ground state (26 atoms, 3×3×3 k-mesh, further k-points of its own for the field's response): 24 s on 16 vCPUs (AMD EPYC).", "phonopy, phonon spectrum and thermal properties from given force constants (26 atoms): 3 s on 4 vCPUs (AMD EPYC).", "phonopy, phonon density of states from given force constants (26 atoms): 2 s on 4 vCPUs (AMD EPYC).", "phonopy, phonon dispersion from given force constants (26 atoms): 2 s on 4 vCPUs (AMD EPYC).", "Together these used 4.9 vCPU-hours."]}}